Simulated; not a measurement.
{"formula": "LaSb3Te6", "space_group": "P2_1/m", "property": "effective masses", "method": {"name": "r²SCAN+rVV10 without spin–orbit coupling or phonons, as the bare bands' conductivity masses, averaged over each edge's carriers at 300 K", "program": "The DFT code and BoltzTraP2 26.3.1", "known_error": "In our tests against HSE06 with spin–orbit coupling, r²SCAN's mean masses were 8% off for the electrons of 12 semiconductors and 13% off for the holes of nine, which were mostly too light."}, "notes": ["A carrier's mass is the harmonic mean over directions.", "The distance to the next band is the least at one k-point, among the states within 0.1 eV of the edge.", "Spin–orbit coupling on its heavy atoms can change the masses markedly.", "Coordinates of k are in the reciprocal axes of the conventional cell.", "The remaining notes are on the crystal's structure and ground state.", "Without spin–orbit coupling, a narrow gap in r²SCAN+rVV10 of a compound of Sb, Te, Hg or Tl can be too wide as well as too narrow.", "With spin–orbit coupling a gap in r²SCAN+rVV10 is usually too narrow, so it needn't be nearer the real one than the gap without."], "caution": "The crystal's structure or ground state is in some doubt; see the notes after the results.", "values": {"electron_mass_mₑ": 0.44, "electron_masses_by_direction_mₑ": {"at 3° from a": 0.25, "along b": 0.45, "at 3° from the normal to the ab plane": 1.8}, "electron_mass_within_layers_mₑ": 0.53, "electron_density_of_states_mass_mₑ": 0.91, "effective_density_of_conduction_states_at_300_K_per_cm3": 2.2e+19, "conduction_bottom_at": "near k = (0.5, 0, −0.23)", "distance_to_the_next_conduction_band_eV": 0.01, "hole_mass_mₑ": 0.73, "hole_masses_by_direction_mₑ": {"at 5° from c": 0.39, "along b": 0.86, "at 5° from the normal to the bc plane": 2.8}, "hole_mass_within_layers_mₑ": 0.82, "hole_density_of_states_mass_mₑ": 0.93, "effective_density_of_valence_states_at_300_K_per_cm3": 2.3e+19, "valence_top_at": "zone-boundary point k = (0, 0, 0.5)", "distance_to_the_next_valence_band_eV": 0.11}, "structure": {"cell": {"a": 13.04, "b": 4.298, "c": 13.028, "beta": 109.71}, "sites": [["La", "2e", 0.1941, 0.25, 0.0425], ["Sb", "2e", 0.3466, 0.25, 0.4537], ["Sb", "2e", 0.6073, 0.25, 0.1432], ["Sb", "2e", 0.9508, 0.25, 0.6917], ["Te", "2e", 0.1286, 0.25, 0.476], ["Te", "2e", 0.2346, 0.25, 0.798], ["Te", "2e", 0.5659, 0.25, 0.3867], ["Te", "2e", 0.6013, 0.25, 0.9208], ["Te", "2e", 0.756, 0.25, 0.7456], ["Te", "2e", 0.9743, 0.25, 0.1141]], "relaxed_in": "r²SCAN+rVV10", "starting_structure": "a guess, made by putting other elements into a known structure and scaling its cell"}, "ground_state": {"method": "r²SCAN+rVV10", "program": "dft", "energy_above_hull_meV_per_atom": 33, "magnetic_order": "none"}, "notes_on_the_results": {"notes": ["The remaining notes are on the crystal's structure and ground state.", "The ground state's band edges weren't searched for again with spin–orbit coupling, so its gap with that may be too wide."]}, "run_times": {"this_property": ["r²SCAN+rVV10 single point with band energies, 7 runs (20 atoms, 40 k-points): from 17 s (bands at 1 k-point) to 94 s (bands at 320 k-points) on 16 vCPUs (AMD EPYC), summing to 6.5 min.", "BoltzTraP2, band interpolation and Boltzmann transport (20 atoms, 7 bands, 729 irreducible k-points): 14 s on 4 vCPUs (AMD EPYC).", "Together these used 1.8 vCPU-hours."]}}